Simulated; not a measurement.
{"material": "amorphous Ge₂₇As₁₅Se₃₁.₃Te₂₆.₇", "family": "chalcogenide glasses", "design": {"Ge": 27, "As": 15, "Sb": 0, "Si": 0, "Ga": 0, "chalcogens": {"Se": 54, "Te": 46}}, "nominal_atomic_percent": {"Ge": 27, "As": 15, "Se": 31.32, "Te": 26.68}, "method": "One small cell of this glass, which a learned potential quenched from the melt. r²SCAN-D3 in the DFT code relaxed the atoms without spin, in a cell whose volume the potential had set, and HSE06 was run on the result. A gap lies between a cell's highest filled and lowest empty levels at Γ. The gap without tail states leaves about four orbitals per hundred atoms out of each band. The formation energy is from the elements' crystals, with no correction. The quench is many orders of magnitude faster than any real melt's, and the glass has no hydrogen or pores, so a deposited film may be denser or lighter. This composition may crystallise or unmix when it is really melted. In tests r²SCAN-D3 lowered the potential's resting cells by 20 to 75 meV/atom, so the potential's structures are approximate.", "check_against_measurements": "None of these values has been checked against measurements.", "atoms_in_the_cell": {"As": 12, "Ge": 22, "Se": 25, "Te": 21}, "shows_crystalline_order": false, "formation_energy_ev_per_atom": -0.045, "r2scan_gap_ev": 0.546, "r2scan_gap_without_tail_states_ev": 1.234, "hse06_gap_ev": 0.84, "hse06_gap_without_tail_states_ev": 1.639, "relaxation": {"converged": true, "steps": 14, "energy_change_ev": -2.014, "largest_force_left_ev_per_angstrom": 0.045}, "structure_from_the_learned_potential": {"cubic_cell_side_angstrom": 13.628, "positions_angstrom": {"As": [[13.06, 1.913, 12.919], [7.573, 9.022, 5.021], [8.867, 10.412, 10.81], [0.424, 7.953, 10.983], [8.499, 11.491, 8.597], [0.461, 13.27, 13.098], [5.411, 12.922, 11.058], [10.556, 1.819, 12.992], [0.488, 9.512, 12.964], [0.133, 1.909, 10.529], [13.465, 9.859, 9.479], [7.349, 0.594, 5.844]], "Ge": [[4.241, 12.325, 4.158], [9.101, 5.744, 7.874], [7.132, 9.823, 7.337], [12.171, 11.362, 6.05], [1.418, 4.743, 8.158], [4.99, 1.085, 1.671], [8.447, 7.988, 10.377], [6.338, 12.635, 8.823], [2.391, 4.126, 1.924], [2.499, 2.232, 6.084], [3.53, 8.821, 0.667], [10.067, 11.075, 3.0], [7.173, 0.934, 11.718], [0.44, 11.392, 3.407], [8.706, 2.635, 5.995], [9.963, 8.513, 5.244], [7.238, 11.775, 0.965], [3.224, 6.133, 5.136], [8.097, 4.771, 12.453], [4.054, 9.645, 3.723], [9.264, 5.12, 4.365], [1.563, 12.756, 7.338]], "Se": [[7.607, 7.13, 12.443], [2.057, 8.899, 2.559], [10.42, 6.894, 9.691], [10.985, 8.896, 3.14], [0.64, 6.9, 7.452], [10.792, 6.308, 5.833], [9.702, 11.604, 0.743], [11.615, 12.643, 4.041], [10.714, 9.798, 7.085], [5.161, 11.23, 7.275], [5.568, 9.07, 1.885], [1.814, 0.287, 11.223], [7.287, 4.589, 5.611], [0.855, 6.389, 5.124], [8.01, 11.262, 4.242], [0.303, 9.957, 5.383], [7.229, 0.778, 0.596], [4.132, 5.267, 3.111], [4.266, 8.224, 5.675], [2.913, 0.879, 8.127], [2.695, 10.504, 12.799], [1.881, 13.058, 4.838], [10.192, 2.944, 4.137], [3.863, 12.641, 1.704], [6.443, 1.227, 7.964]], "Te": [[2.975, 7.608, 10.468], [6.478, 10.701, 11.984], [2.213, 10.622, 8.731], [12.66, 13.145, 7.852], [5.322, 1.55, 4.316], [1.501, 4.171, 10.701], [3.703, 2.756, 0.133], [0.704, 5.752, 0.733], [12.396, 4.383, 2.242], [8.726, 6.405, 2.23], [7.591, 4.076, 1.308], [6.484, 3.368, 10.967], [6.491, 7.655, 8.664], [13.615, 3.002, 6.941], [3.691, 6.576, 12.934], [10.61, 4.238, 11.936], [9.988, 3.187, 8.171], [3.895, 4.554, 7.188], [9.646, 0.336, 11.011], [0.674, 2.549, 3.109], [12.649, 11.352, 11.709]]}}, "structure_relaxed_by_dft": {"cubic_cell_side_angstrom": 13.628, "positions_angstrom": {"As": [[13.104, 2.022, 12.733], [7.629, 8.884, 5.221], [8.717, 10.446, 11.148], [0.35, 7.998, 10.892], [8.594, 11.313, 8.871], [0.378, 13.373, 12.787], [5.427, 13.037, 11.094], [10.705, 2.182, 13.288], [0.485, 9.459, 12.941], [13.437, 2.02, 10.238], [0.061, 9.976, 9.343], [7.599, 0.715, 6.09]], "Ge": [[4.804, 12.561, 3.979], [9.079, 6.073, 7.816], [7.15, 9.703, 7.556], [12.296, 11.246, 5.932], [1.213, 4.572, 7.936], [4.62, 1.495, 1.66], [8.272, 8.06, 10.595], [6.499, 12.597, 8.93], [2.1, 3.935, 1.631], [2.507, 2.029, 5.828], [3.555, 8.976, 0.737], [9.916, 11.157, 3.136], [7.192, 1.023, 11.838], [0.858, 11.077, 3.202], [8.675, 2.906, 6.157], [10.074, 8.521, 5.355], [7.041, 12.089, 1.287], [3.187, 5.806, 4.944], [8.093, 4.73, 12.54], [4.385, 9.535, 3.894], [9.377, 5.18, 4.268], [1.914, 12.447, 7.187]], "Se": [[7.431, 7.03, 12.578], [2.215, 8.887, 2.734], [10.311, 7.201, 9.813], [10.888, 8.987, 3.17], [0.711, 6.787, 7.186], [10.93, 6.33, 5.738], [9.554, 11.972, 0.986], [11.419, 12.662, 4.229], [10.93, 9.752, 7.162], [5.373, 11.312, 7.241], [5.68, 8.983, 1.747], [1.556, 0.384, 10.827], [7.34, 4.811, 5.443], [0.836, 6.159, 4.929], [7.968, 11.175, 4.551], [0.269, 9.742, 5.189], [6.962, 0.971, 0.618], [3.922, 4.936, 2.862], [4.45, 7.665, 5.548], [3.235, 0.646, 7.803], [2.611, 10.608, 12.855], [2.265, 12.635, 4.766], [10.165, 2.959, 4.249], [3.761, 12.843, 1.724], [6.811, 1.204, 8.312]], "Te": [[2.905, 7.528, 10.616], [6.345, 10.963, 12.329], [2.549, 10.499, 8.88], [13.01, 12.917, 7.738], [5.789, 1.558, 4.356], [1.017, 4.311, 10.503], [3.372, 2.86, 13.306], [0.492, 5.741, 0.671], [12.107, 4.071, 1.864], [8.898, 6.502, 2.111], [7.54, 4.189, 1.374], [6.464, 3.41, 11.003], [6.274, 7.723, 8.971], [13.58, 2.692, 6.82], [3.417, 6.614, 13.178], [10.625, 4.471, 11.967], [9.763, 3.564, 8.401], [3.72, 4.248, 7.068], [9.673, 0.419, 11.413], [0.432, 2.415, 2.941], [12.63, 11.194, 11.584]]}}, "run_times": ["a learned potential's quench at 0.5 K/ps in LAMMPS, 4 melts to a run, 4 runs (399 to 401 atoms): 5,845 to 5,945 s each on 4 vCPUs (AMD EPYC).", "a learned potential's quench of 6 small cells in LAMMPS (79 atoms): 235 s on 4 vCPUs (AMD EPYC).", "r²SCAN-D3 relaxation, 6 runs (79 to 81 atoms): 115 to 559 s each on 16 vCPUs (AMD EPYC, Intel Xeon).", "r²SCAN-D3 single point, 6 runs (79 to 81 atoms): 11 to 22 s each on 16 vCPUs (AMD EPYC, Intel Xeon).", "HSE06 single point, 6 runs (79 to 81 atoms): 33 to 90 s each on 16 vCPUs (AMD EPYC, Intel Xeon)."]}